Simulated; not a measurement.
{"series": "Whole layers on graphene", "what_changes": "the metal", "about": "These values are gathered from the members' own records, and the series may have further members that aren't given here. A pair of members is compared in the methods that have both. The methods disagree on it if two put it in opposite orders, each by more than any stated margin, and it's otherwise too close to tell if one is within that margin. Signs are counted likewise. A percentage is null where the mean size is within the margin. Agreement between methods doesn't show that they're right.", "quantities": [{"quantity": "layer 1's energy per atom over the bulk metal, in eV", "methods_and_checks": ["Slab DFT in our DFT code, on pseudomorphic layers in the face's smallest cell, whose stacking r²SCAN+rVV10 chose and each method relaxed (VASP's values are single points). A negative first layer wets. This method missed our own mark against measurements. In r²SCAN+rVV10 the first layer's sign gave the observed growth in 29 of 35 pairs, and wrongly said 'wets' in 1 and 'does not wet' in 5, while guessing that metals alone are wetted gets 29. Most of the latter misses are cobalt's. Real growth needn't be in equilibrium, and no nitride or carbide was among those pairs. On twelve of their own faces, metals' layers, which should be zero, were within 0.04 eV of it (about 1% of their cohesive energies). The smallest cell can hold a layer that isn't stable. "], "members": [{"member": "Co", "r²SCAN+rVV10": 1.57, "PBEsol": 1.74, "rev-vdW-DF2": 1.56}, {"member": "Cu", "r²SCAN+rVV10": 0.91, "PBEsol": 0.91, "rev-vdW-DF2": 0.76}, {"member": "Fe", "r²SCAN+rVV10": 1.65, "PBEsol": 1.78, "rev-vdW-DF2": 1.61}, {"member": "Ni", "note": "Its own record lists doubts.", "r²SCAN+rVV10": 1.38, "PBEsol": 1.5, "rev-vdW-DF2": 1.31}], "agreement": {"margin": 0.04, "all methods": {"on_each_member's_sign": {"agree": 4, "disagree": 0}, "on_each_pair's_order": {"agree": 5, "disagree": 0, "too_close_to_tell": 1}}, "PBEsol against r²SCAN+rVV10": {"on_each_member's_sign": {"agree": 4, "disagree": 0}, "on_each_pair's_order": {"agree": 5, "disagree": 0, "too_close_to_tell": 1}, "mean_difference": 0.105, "mean_absolute_difference_as_percent_of_the_mean_size": 7.6, "mean_absolute_difference_in_changes_between_members_as_percent_of_their_mean_size": 21.6}, "rev-vdW-DF2 against r²SCAN+rVV10": {"on_each_member's_sign": {"agree": 4, "disagree": 0}, "on_each_pair's_order": {"agree": 6, "disagree": 0}, "mean_difference": -0.0675, "mean_absolute_difference_as_percent_of_the_mean_size": 4.9, "mean_absolute_difference_in_changes_between_members_as_percent_of_their_mean_size": 18.7}}}, {"quantity": "layer 2's energy per atom over the bulk metal, in eV", "methods_and_checks": ["Slab DFT in our DFT code, on pseudomorphic layers in the face's smallest cell, whose stacking r²SCAN+rVV10 chose and each method relaxed (VASP's values are single points). A negative first layer wets. This method missed our own mark against measurements. In r²SCAN+rVV10 the first layer's sign gave the observed growth in 29 of 35 pairs, and wrongly said 'wets' in 1 and 'does not wet' in 5, while guessing that metals alone are wetted gets 29. Most of the latter misses are cobalt's. Real growth needn't be in equilibrium, and no nitride or carbide was among those pairs. On twelve of their own faces, metals' layers, which should be zero, were within 0.04 eV of it (about 1% of their cohesive energies). The smallest cell can hold a layer that isn't stable. "], "members": [{"member": "Co", "r²SCAN+rVV10": -0.08, "PBEsol": -0.29, "rev-vdW-DF2": -0.14}, {"member": "Cu", "r²SCAN+rVV10": 0.2, "PBEsol": 0.17, "rev-vdW-DF2": 0.19}, {"member": "Fe", "r²SCAN+rVV10": 0.16, "PBEsol": -0.04, "rev-vdW-DF2": 0.09}, {"member": "Ni", "note": "Its own record lists doubts.", "r²SCAN+rVV10": 0.05, "PBEsol": -0.03, "rev-vdW-DF2": 0.01}], "agreement": {"margin": 0.04, "all methods": {"on_each_member's_sign": {"agree": 2, "disagree": 0, "too_close_to_tell": 2}, "on_each_pair's_order": {"agree": 4, "disagree": 0, "too_close_to_tell": 2}}, "PBEsol against r²SCAN+rVV10": {"on_each_member's_sign": {"agree": 2, "disagree": 0, "too_close_to_tell": 2}, "on_each_pair's_order": {"agree": 4, "disagree": 0, "too_close_to_tell": 2}, "mean_difference": -0.13, "mean_absolute_difference_as_percent_of_the_mean_size": 106.1, "mean_absolute_difference_in_changes_between_members_as_percent_of_their_mean_size": 69.5}, "rev-vdW-DF2 against r²SCAN+rVV10": {"on_each_member's_sign": {"agree": 3, "disagree": 0, "too_close_to_tell": 1}, "on_each_pair's_order": {"agree": 5, "disagree": 0, "too_close_to_tell": 1}, "mean_difference": -0.045, "mean_absolute_difference_as_percent_of_the_mean_size": 36.7, "mean_absolute_difference_in_changes_between_members_as_percent_of_their_mean_size": 21.1}}}]}